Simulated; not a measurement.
{"material": "One layer of SnSe₂ on one polar layer of α-In₂Se₃-type Al₂Se₃, in both of its polarities", "series": ["One layer of a semiconductor on one of α-In₂Se₃-type Al₂Se₃: the semiconductor, and with it the polar layer's strain changes", "One layer of SnSe₂ on one polar layer: the polar layer, and with it that layer's strain changes"], "method": "Plane-wave PAW DFT in VASP, with static nuclei and a dipole correction, for a free-standing stack. It's relaxed in r²SCAN+rVV10 at 380 eV and 12×12 k-points, and again in each of rev-vdW-DF2 and optB86b-vdW, on that method's own lattice. The cell has 1×1 of the semiconductor, on its own lattice, over 1×1 of the polar layer, which is strained to fit it. Their lattices are 0° apart. HSE06-D3(BJ) gives single points on the r²SCAN+rVV10 structures, at 350 eV and 9×9 k-points. Levels are generalised Kohn–Sham ones, on the mesh and the lines of symmetry, or for HSE06 on its mesh and at the main method's edges and valleys. Spin–orbit coupling is left out unless it's named, and starts with spin were tried in r²SCAN+rVV10. Each layer's type of structure is assumed, and it may never have been made in that form. In each polarity, every registry in which the layers share a threefold axis was roughly relaxed in rev-vdW-DF2, with the semiconductor as it is and turned by 60°, and all methods take the lowest. No lower symmetry was tried. Where the gap is small in r²SCAN+rVV10, rev-vdW-DF2, optB86b-vdW and rev-vdW-DF2 with spin–orbit coupling, the levels, the step and any moved electrons are from a single point with a smearing of 0.01 eV, in place of 0.05. Where a gap is closed, or so small that the smearing lets charge cross it, those k-points are too few. So unless a doubt says otherwise, the levels there, and any step and moved electrons, are from single points with 30×30 k-points and a smearing of 0.01 eV. Without spin–orbit coupling, so are the other polarity's step and levels, and the energy between the polarities, which then sets the binding energy of the one with the smaller gap. The structures keep the usual settings. The FFT grids are set by hand, so that compared runs share them, and VASP warns wherever one is under its accurate size.", "definitions": "The binding energy is against the layers alone on the same lattice, per area of one interface, and a spacing is between the facing planes of atoms. The potential's step is the electrostatic potential in the vacuum above less that below, and so is positive where the dipole points up. An electron's vacuum level is that much higher below than above. The polarisation is the dipole per area, which is ε₀ times the step. The moved electrons are those that cross the middle of a gap as the layers are put together. A layer's edge is its highest filled or lowest empty state that lies mostly on its atoms, and is null if under 70% of that state does, if it may be a nearly free state, if the filled and empty bands cross, or if none was among the calculated bands.", "known_errors": ["These junctions weren't checked against measurements. The polar layer's strain moves its band edges, and a real junction would have a moiré in its place.", "These methods' gaps, HSE06's included, are usually under a free layer's quasiparticle gap, so they can close the gap, and move charge across it, where a real junction wouldn't."], "doubts": ["Some of these results are doubtful; see the notes after them."], "layers_from_the_bottom": [{"layer": "α-In₂Se₃-type Al₂Se₃", "structure": "of α-In₂Se₃'s type", "r²SCAN+rVV10": {"own_lattice_constant_A": 3.748, "strain_percent": 1.8, "size_of_its_own_step_V": 1.89}}, {"layer": "SnSe₂", "structure": "octahedral (T)", "r²SCAN+rVV10": {"own_lattice_constant_A": 3.816, "strain_percent": 0.0, "size_of_its_own_step_V": 0.0}}], "polarities": {"its dipole towards the semiconductor, which lies on its fourfold side": {"binding_energy_meV_per_A2": {"r²SCAN+rVV10": 15.24}, "spacing_A": {"r²SCAN+rVV10": 3.24, "rev-vdW-DF2": 3.11, "optB86b-vdW": 3.13}, "potential's_step_V": {"r²SCAN+rVV10": 1.738, "rev-vdW-DF2": 1.343, "optB86b-vdW": 1.363, "HSE06-D3(BJ)": 1.814}, "electrons_moved_up_to_the_semiconductor_1e12_per_cm2": {"r²SCAN+rVV10": [4.4]}, "gap_eV": {"r²SCAN+rVV10": 0.033, "rev-vdW-DF2": -0.012, "rev-vdW-DF2 with spin–orbit coupling": -0.016, "optB86b-vdW": -0.013, "HSE06": 0.383}, "valence_and_conduction_edges_against_the_vacuum_above_eV": {"r²SCAN+rVV10": [-5.25, -5.218], "rev-vdW-DF2": [-5.429, -5.441], "rev-vdW-DF2 with spin–orbit coupling": [-5.408, -5.425], "optB86b-vdW": [-5.365, -5.379], "HSE06": [-5.432, -5.049]}, "their_places": {"r²SCAN+rVV10": ["0.27 of the way from Γ to M, with 100% and 0% on the layers from the bottom", "M, with 3% and 97% on the layers from the bottom"], "rev-vdW-DF2 with spin–orbit coupling": ["Γ, with 100% and 0% on the layers from the bottom", "M, with 5% and 95% on the layers from the bottom"], "HSE06": ["0.25 of the way from Γ to M, with 100% and 0% on the layers from the bottom", "M, with 3% and 97% on the layers from the bottom"]}, "alignment": {"r²SCAN+rVV10": "broken, or nearly so, with the valence edge on the polar layer and the conduction edge on the semiconductor", "rev-vdW-DF2": "broken, or nearly so, with the valence edge on the polar layer and the conduction edge on the semiconductor", "rev-vdW-DF2 with spin–orbit coupling": "broken, or nearly so, with the valence edge on the polar layer and the conduction edge on the semiconductor", "optB86b-vdW": "broken, or nearly so, with the valence edge on the polar layer and the conduction edge on the semiconductor", "HSE06": "staggered, with the valence edge on the polar layer and the conduction edge on the semiconductor"}, "semiconductor's_valence_and_conduction_edges_over_the_polar_layer's_eV": {"r²SCAN+rVV10": [-1.096, -2.056], "rev-vdW-DF2": [-0.741, -1.786], "rev-vdW-DF2 with spin–orbit coupling": [-0.697, -1.767], "optB86b-vdW": [-0.756, -1.793], "HSE06": [-1.114, -2.077]}, "semiconductor's_edges_against_the_vacuum_below_the_polar_layer_eV": {"r²SCAN+rVV10": [-8.085, -6.956], "rev-vdW-DF2": [-7.513, -6.784], "rev-vdW-DF2 with spin–orbit coupling": [-7.439, -6.758], "optB86b-vdW": [-7.484, -6.742], "HSE06": [-8.359, -6.863]}}, "its dipole away from the semiconductor, which lies on its sixfold side": {"binding_energy_meV_per_A2": {"r²SCAN+rVV10": 15.68}, "spacing_A": {"r²SCAN+rVV10": 3.2, "rev-vdW-DF2": 3.05, "optB86b-vdW": 3.07}, "potential's_step_V": {"r²SCAN+rVV10": -1.945, "rev-vdW-DF2": -1.768, "optB86b-vdW": -1.781, "HSE06-D3(BJ)": -1.939}, "electrons_moved_up_to_the_semiconductor_1e12_per_cm2": {"r²SCAN+rVV10": [1.88]}, "gap_eV": {"r²SCAN+rVV10": 1.118, "rev-vdW-DF2": 0.727, "rev-vdW-DF2 with spin–orbit coupling": 0.678, "optB86b-vdW": 0.74, "HSE06": 1.484}, "valence_and_conduction_edges_against_the_vacuum_above_eV": {"r²SCAN+rVV10": [-6.347, -5.229], "rev-vdW-DF2": [-6.167, -5.44], "rev-vdW-DF2 with spin–orbit coupling": [-6.102, -5.424], "optB86b-vdW": [-6.12, -5.38], "HSE06": [-6.546, -5.062]}, "their_places": {"r²SCAN+rVV10": ["0.25 of the way from Γ to M, with 0% and 100% on the layers from the bottom", "M, with 6% and 94% on the layers from the bottom"], "rev-vdW-DF2 with spin–orbit coupling": ["Γ, with 0% and 100% on the layers from the bottom", "M, with 8% and 92% on the layers from the bottom"], "HSE06": ["0.25 of the way from Γ to M, with 0% and 100% on the layers from the bottom", "M, with 6% and 94% on the layers from the bottom"]}, "alignment": {"r²SCAN+rVV10": "straddling, with the valence edge on the semiconductor and the conduction edge on the semiconductor", "rev-vdW-DF2": "straddling, with the valence edge on the semiconductor and the conduction edge on the semiconductor", "rev-vdW-DF2 with spin–orbit coupling": "straddling, with the valence edge on the semiconductor and the conduction edge on the semiconductor", "optB86b-vdW": "straddling, with the valence edge on the semiconductor and the conduction edge on the semiconductor", "HSE06": "straddling, with the valence edge on the semiconductor and the conduction edge on the semiconductor"}, "semiconductor's_valence_and_conduction_edges_over_the_polar_layer's_eV": {"r²SCAN+rVV10": [0.713, -0.31], "rev-vdW-DF2": [0.697, -0.169], "rev-vdW-DF2 with spin–orbit coupling": [null, -0.163], "optB86b-vdW": [0.698, -0.199], "HSE06": [0.755, -0.274]}, "semiconductor's_edges_against_the_vacuum_below_the_polar_layer_eV": {"r²SCAN+rVV10": [-4.402, -3.284], "rev-vdW-DF2": [-4.399, -3.672], "rev-vdW-DF2 with spin–orbit coupling": [-4.339, -3.662], "optB86b-vdW": [-4.338, -3.598], "HSE06": [-4.608, -3.124]}}}, "changes_as_the_dipole_turns_towards_the_semiconductor": {"energy_meV_per_A2": {"r²SCAN+rVV10": 0.44, "rev-vdW-DF2": 0.61, "optB86b-vdW": 0.5, "HSE06-D3(BJ)": 1.0}, "methods_agree_on_the_lower_polarity": "yes", "potential's_step_V": {"r²SCAN+rVV10": 3.683, "rev-vdW-DF2": 3.111, "optB86b-vdW": 3.144, "HSE06-D3(BJ)": 3.753}, "mean_electrostatic_potential_at_the_semiconductor's_atoms_over_the_polar_layer's_V": {"r²SCAN+rVV10": 1.796, "rev-vdW-DF2": 1.437, "rev-vdW-DF2 with spin–orbit coupling": 1.428, "optB86b-vdW": 1.453, "HSE06": 1.851}, "semiconductor's_valence_edge_over_the_polar_layer's_eV": {"r²SCAN+rVV10": -1.809, "rev-vdW-DF2": -1.438, "optB86b-vdW": -1.454, "HSE06": -1.869, "methods_agree_on_the_sign": "yes"}, "semiconductor's_conduction_edge_over_the_polar_layer's_eV": {"r²SCAN+rVV10": -1.745, "rev-vdW-DF2": -1.617, "rev-vdW-DF2 with spin–orbit coupling": -1.604, "optB86b-vdW": -1.594, "HSE06": -1.803, "methods_agree_on_the_sign": "yes"}}, "r²SCAN+rVV10_structure_with_the_dipole_towards_the_semiconductor": {"cell_A": [[3.3045, -1.9078, 0.0], [3.3045, 1.9078, 0.0], [0.0, 0.0, 27.0]], "fractional_positions": {"Se": "0.3333 0.3333 0.2687; 0.6667 0.6667 0.3708; 0.3333 0.3333 0.4962; 0.0000 0.0000 0.6162; 0.3333 0.3333 0.7333", "Al": "0.0000 0.0000 0.3126; 0.6667 0.6667 0.4562", "Sn": "0.6667 0.6667 0.6748"}}, "notes_on_the_results": {"doubts": ["In r²SCAN+rVV10, rev-vdW-DF2, rev-vdW-DF2 with spin–orbit coupling and optB86b-vdW the gap with the dipole towards the semiconductor is under 0.15 eV, or closed (bands that overlap can show as a negative gap, or as a small positive one). So small a gap is rough, since the k-mesh and the smearing can move it by a few hundredths of an eV or more."]}, "run_times": ["r²SCAN+rVV10 relaxation in VASP, 7 runs (3 to 8 atoms): 83 to 470 s each on 8 vCPUs (AMD EPYC, Intel Xeon).", "rev-vdW-DF2 relaxation in VASP, 17 runs (3 to 8 atoms): 77 to 277 s each on 8 vCPUs (AMD EPYC, Intel Xeon).", "r²SCAN+rVV10 single point and bands in VASP, 3 runs (8 atoms): 121 to 457 s each on 16 vCPUs (AMD EPYC).", "r²SCAN+rVV10 single point and bands in VASP, 2 runs (8 atoms): 328 to 1,375 s each on 32 vCPUs (Intel Xeon).", "r²SCAN+rVV10 single points in VASP (3 atoms): 83 s on 8 vCPUs (AMD EPYC).", "rev-vdW-DF2 single point and bands in VASP, 3 runs (8 atoms): 62 to 89 s each on 8 vCPUs (AMD EPYC, Intel Xeon).", "rev-vdW-DF2 single point and bands with spin–orbit coupling in VASP, 3 runs (8 atoms): 252 to 362 s each on 16 vCPUs (AMD EPYC, Intel Xeon).", "rev-vdW-DF2 single point and bands in VASP, 2 runs (8 atoms): 52 to 96 s each on 32 vCPUs (AMD EPYC, Intel Xeon).", "rev-vdW-DF2 single point and bands with spin–orbit coupling in VASP (8 atoms): 515 s on 32 vCPUs (Intel Xeon).", "rev-vdW-DF2 single points in VASP (3 atoms): 37 s on 8 vCPUs (AMD EPYC).", "optB86b-vdW relaxation in VASP, 5 runs (3 to 8 atoms): 87 to 179 s each on 8 vCPUs (AMD EPYC, Intel Xeon).", "optB86b-vdW single point and bands in VASP, 3 runs (8 atoms): 81 to 97 s each on 8 vCPUs (AMD EPYC, Intel Xeon).", "optB86b-vdW single point and bands in VASP, 2 runs (8 atoms): 65 to 86 s each on 32 vCPUs (AMD EPYC, Intel Xeon).", "optB86b-vdW single points in VASP (3 atoms): 72 s on 8 vCPUs (Intel Xeon).", "r²SCAN+rVV10 single points with spin in VASP, 2 runs (8 atoms): 313 to 427 s each on 8 vCPUs (AMD EPYC).", "r²SCAN+rVV10 single points of the layers, together and alone, in VASP (8 atoms): 269 s on 8 vCPUs (AMD EPYC).", "HSE06-D3(BJ) single point in VASP, 2 runs (8 atoms): 577 to 638 s each on 32 vCPUs (AMD EPYC, Intel Xeon).", "r²SCAN+rVV10 single points of the layers, together and alone, in VASP (8 atoms): 185 s on 32 vCPUs (AMD EPYC)."]}